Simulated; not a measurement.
{"series": "Substitutes for W, and its vacancy, at the ⟨100⟩ edge dislocation in W", "what_changes": "the defect", "about": "These values are gathered from the members' own records, and the series may have further members that aren't given here. A pair of members is compared in the methods that have both. The methods disagree on it if two put it in opposite orders, each by more than any stated margin, and it's otherwise too close to tell if one is within that margin. Signs are counted likewise. A percentage is null where the mean size is within the margin. Agreement between methods doesn't show that they're right.", "quantities": [{"quantity": "the binding energy at the best place found, in eV (positive for attraction)", "methods_and_checks": ["Plane-wave PAW DFT, on periodic arrays of dislocations 1 to 4 nm apart. PBEsol relaxed the structures, or RPBE those of Fe, Co and Ni, and the other methods are single points. This kind of calculation narrowly missed its check against measurements. r²SCAN gave 9 of 13 bindings within a factor of 1.5 (median error 18%), while H in Al, N in Fe, O in Ta and Ag in Al were 36 to 70% too weak. Differences between like cases had 13 of 16 signs right, but a median error of 53%, where 50% was allowed. That covers only the hosts Al, Fe, Ni, Cu, Ag, Ta and W."], "members": [{"member": "vacancy", "PBEsol": 2.87, "r²SCAN": 2.86, "RPBE": 2.63}, {"member": "Mg", "PBEsol": 1.15, "r²SCAN": 1.16, "RPBE": 1.1}, {"member": "Al", "PBEsol": 1.25, "r²SCAN": 1.33, "RPBE": 1.21}, {"member": "Si", "PBEsol": 2.34, "r²SCAN": 2.51, "RPBE": 2.32}, {"member": "P", "PBEsol": 3.18, "r²SCAN": 3.46, "RPBE": 3.11}, {"member": "S", "PBEsol": 3.05, "r²SCAN": 3.26, "RPBE": 2.82}, {"member": "Ar", "PBEsol": 3.78, "r²SCAN": 4.5, "RPBE": 4.06}, {"member": "Sc", "PBEsol": 1.35, "r²SCAN": 1.49, "RPBE": 1.35}, {"member": "Ti", "PBEsol": 0.22, "r²SCAN": 0.28, "RPBE": 0.25}, {"member": "V", "PBEsol": 0.65, "r²SCAN": 0.62, "RPBE": 0.55}, {"member": "Cr", "PBEsol": 1.43, "r²SCAN": 1.4, "RPBE": 1.3}, {"member": "Mn", "note": "Its record lists doubts.", "PBEsol": 2.02, "r²SCAN": 1.46, "RPBE": 1.7}, {"member": "Fe", "note": "Its record lists doubts.", "PBEsol": 2.12, "r²SCAN": 1.67, "RPBE": 1.76}, {"member": "Co", "PBEsol": 2.53, "r²SCAN": 2.11, "RPBE": 2.2}, {"member": "Ni", "PBEsol": 2.54, "r²SCAN": 2.58, "RPBE": 2.31}, {"member": "Cu", "PBEsol": 2.15, "r²SCAN": 2.21, "RPBE": 1.95}, {"member": "Zn", "PBEsol": 1.7, "r²SCAN": 1.78, "RPBE": 1.54}, {"member": "Ga", "PBEsol": 1.7, "r²SCAN": 1.81, "RPBE": 1.6}, {"member": "Ge", "PBEsol": 2.06, "r²SCAN": 2.23, "RPBE": 1.99}, {"member": "Y", "PBEsol": 2.92, "r²SCAN": 3.2, "RPBE": 2.89}, {"member": "Zr", "PBEsol": 1.46, "r²SCAN": 1.62, "RPBE": 1.42}, {"member": "Nb", "PBEsol": 0.49, "r²SCAN": 0.58, "RPBE": 0.48}, {"member": "Mo", "PBEsol": 0.2, "r²SCAN": 0.24, "RPBE": 0.21}, {"member": "Ru", "PBEsol": 1.61, "r²SCAN": 1.69, "RPBE": 1.54}, {"member": "Rh", "PBEsol": 1.89, "r²SCAN": 1.97, "RPBE": 1.78}, {"member": "Pd", "PBEsol": 1.72, "r²SCAN": 1.78, "RPBE": 1.59}, {"member": "Ag", "PBEsol": 1.67, "r²SCAN": 1.76, "RPBE": 1.68}, {"member": "In", "PBEsol": 1.7, "r²SCAN": 1.7, "RPBE": 1.68}, {"member": "Sn", "PBEsol": 1.8, "r²SCAN": 1.76, "RPBE": 1.76}, {"member": "Sb", "PBEsol": 2.26, "r²SCAN": 2.28, "RPBE": 2.24}, {"member": "Hf", "PBEsol": 1.14, "r²SCAN": 1.22, "RPBE": 1.14}, {"member": "Ta", "PBEsol": 0.31, "r²SCAN": 0.36, "RPBE": 0.32}, {"member": "Re", "PBEsol": 0.76, "r²SCAN": 0.8, "RPBE": 0.76}, {"member": "Os", "PBEsol": 1.49, "r²SCAN": 1.59, "RPBE": 1.48}, {"member": "Ir", "PBEsol": 1.93, "r²SCAN": 2.06, "RPBE": 1.89}, {"member": "Pt", "PBEsol": 1.92, "r²SCAN": 2.03, "RPBE": 1.84}, {"member": "Au", "PBEsol": 1.95, "r²SCAN": 2.0, "RPBE": 1.91}, {"member": "Bi", "PBEsol": 3.21, "r²SCAN": 3.3, "RPBE": 3.2}], "agreement": {"margin": 0.03, "all methods": {"on_each_member's_sign": {"agree": 38, "disagree": 0}, "on_each_pair's_order": {"agree": 640, "disagree": 37, "too_close_to_tell": 26}}, "r²SCAN against PBEsol": {"on_each_member's_sign": {"agree": 38, "disagree": 0}, "on_each_pair's_order": {"agree": 644, "disagree": 29, "too_close_to_tell": 30}, "mean_difference": 0.0563, "mean_absolute_difference_as_percent_of_the_mean_size": 7.6, "mean_absolute_difference_in_changes_between_members_as_percent_of_their_mean_size": 19.2}, "RPBE against PBEsol": {"on_each_member's_sign": {"agree": 38, "disagree": 0}, "on_each_pair's_order": {"agree": 661, "disagree": 15, "too_close_to_tell": 27}, "mean_difference": -0.0779, "mean_absolute_difference_as_percent_of_the_mean_size": 5.3, "mean_absolute_difference_in_changes_between_members_as_percent_of_their_mean_size": 12.8}}}]}